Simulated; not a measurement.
{"material": "P6₃/mcm Ti₅Si₃(10-11) on Ibam Ba₂ZnBi₂(011)", "family": "metals on semiconductors and insulators", "design": {"substrate": "Ba2ZnBi2", "film": "Ti5Si3", "fit": 1}, "method": "One abrupt interface between two stoichiometric slabs in vacuum, at 0 K, with the film strained to the substrate. Indices are on the axes of each space group's standard setting. Each crystal was relaxed beforehand in r²SCAN+rVV10 in VASP. The learned potential PET-MAD ranked its faces and endings, and with D3 chose the arrangement, and but for magnetic metals and some other magnets set the film's thinning and inner displacements and each slab's far face, which DFT holds as they are. r²SCAN+rVV10 in our DFT code (PAW, 480 eV, dipole correction) relaxed up to 6 Å on each side of the interface, and the same atoms of each slab alone, for up to three pairs of endings. The values are those of the pair with the highest work of separation less the cost of its two cuts, which is the potential's less what the bare slabs gain in DFT. Band edges are those of the unstrained bulk crystals in HSE06, plus any spin–orbit shift from r²SCAN in VASP, lined up by the atoms' potentials in each slab's middle, and followed to the interface along any field there.", "check_against_measurements": {"summary": "The barriers were compared with published measurements on 249 pairs, whatever face was measured and with a pair's two barriers related by its measured gap, and were 0.45 eV off for electrons and 0.53 for holes (root mean square), with the largest misses on wide gaps. Their differences between two substrates under one metal beat predicting none, though for electrons only narrowly without the gaps of over 5 eV, but those between two metals on one substrate didn't: they were 0.44 eV off against 0.38, though 70% of those measured at 0.2 eV or more had the right sign. The works were compared with those of 62 pairs, mostly from liquid drops on ceramics or glass and then raised by 28% (the median by which the solid metals' calculated surface energies exceed their liquids' measured surface tensions), and were 0.76 J/m² too high on average, most of all on nitrides, SiC and diamond, and their differences were worse than predicting none (1.04 against 0.54 J/m²). The dipole is unchecked. Where two metals' barriers were calculated to differ by 0.65 eV or more, the measured difference was typically a third of that, so a ranking of metals is the calculation's, and may not hold in real contacts. The 25 electron barriers that were calculated at 0.6 eV or less, with 1.5 eV or more for holes, were 0.5 eV too low on average. About a fifth of the library was added after this comparison: most of its magnets, ordered alloys and semimetals, every crystal of over 24 atoms, and those with Pr, Nd or a noble gas. Eleven electron barriers with those metals, seven of them Cr's, were then 0.77 eV off, or 0.43 without Cr on BN, which was 2.2 eV too low. Three more were stopped unfinished.", "properties": {"electron barrier": {"bar": "missed, with an error in a change of substrate of 0.63 eV, against a bar of 0.40 and 1.31 for predicting no change", "least_change_taken_as_resolved": "0.65 eV"}, "hole barrier": {"bar": "missed, with an error in a change of substrate of 0.80 eV, against a bar of 0.40 and 1.71 for predicting no change", "least_change_taken_as_resolved": "0.8 eV"}}, "failed": {"a barrier's change between two metals on one substrate": "an error of 0.44 eV, against a bar of 0.40 and 0.38 for predicting no change", "work of separation": "an error in a change of 1.04 J/m², against a bar of 0.45 and 0.54 for predicting no change"}}, "known_limit": "Against measurements of liquid metals on crystals with a gap, this method's works of separation did worse than predicting no change. They are those of ideal, clean faces, and can be many times the measured ones, above all on diamond, SiC and nitrides. Our DFT code often warns that a k-mesh, which is shifted off Γ, lacks the crystal's symmetry. For 107 bulk crystals with that warning, the HSE06 gaps were within 0.1 eV of VASP's. Its effect on the slabs is untested.", "warnings": ["Spin–orbit coupling may close or invert Ba₂ZnBi₂'s gap, which these edges don't allow for, so they may be out by a few tenths of an eV.", "Nothing tests whether the two crystals would react, or whether this interface could be grown. Other faces, endings or oxygen contents can give very different values."], "caution": "Some of these results are doubtful; see the notes after them.", "substrate": {"formula": "Ba2ZnBi2", "space_group": "Ibam", "lattice_lengths_A": [7.304, 14.387, 7.094], "face": "(011)", "cells_in_the_ending": 1, "outer_planes_before_relaxing": "BaBi, Zn at 0.9 Å, BaBi at 1.7 Å", "hse06_gap_eV": 0.03, "r2scan_rvv10_gap_without_spin_orbit_coupling_eV": 0.37, "spin_orbit_coupling_included": true, "bare_ionisation_energy_eV": 3.22, "bare_electron_affinity_eV": 3.19}, "film": {"formula": "Ti5Si3", "space_group": "P6_3/mcm", "lattice_lengths_A": [7.44, 7.44, 5.104], "face": "(10-11)", "cells_in_the_ending": 1, "outer_planes_before_relaxing": "Ti, TiSi at 0.6 Å, TiSi at 1.0 Å, TiSi at 1.4 Å", "note": "The lattice lengths are the unstrained crystal's, and the bare levels the strained film's.", "bare_work_function_eV": 3.57}, "fit": "1 cell of Ti₅Si₃(10-11) on 1 of Ba₂ZnBi₂(011), with [1-210] along [100], in 58.6 Å² and 83 atoms; the film is strained by −1.8% and −2.4% in the plane and +1.5% along its normal", "values": {"electron_barrier_eV": 0.13, "hole_barrier_eV": -0.1, "work_of_separation_J_per_m2": 1.8, "shortest_distance_across_A": 2.67, "interface_dipole_eV": 0.25}, "standard_errors": {"work_of_separation_J_per_m2": 0.02, "electron_barrier_eV": 0.2, "hole_barrier_eV": 0.2, "interface_dipole_eV": 0.2, "shortest_distance_across_A": 0.03}, "definitions": {"electron_barrier_eV": "The substrate's conduction edge less the Fermi level.", "hole_barrier_eV": "The Fermi level less the substrate's valence edge.", "work_of_separation_J_per_m2": "The energy to part the interface into two relaxed slabs, with the film still strained.", "shortest_distance_across_A": "The shortest distance between an atom of the substrate and one of the film.", "interface_dipole_eV": "How far joining raises the film's levels against the substrate's, from where a common vacuum level puts them.", "standard_errors": "Rough allowances for tied endings, a field in a slab, charge in r²SCAN's bands or a semimetal's gap on the k-mesh. They aren't statistical, and leave out the method's own error."}, "search": ["the learned potential PET-MAD, with D3's dispersion, relaxed 96 placings of 3 pairs of endings, and has a work of separation of 1.98 J/m² for this one", "Ba₂ZnBi₂ ends, before relaxing and in one cell of its face, in BaBi, Zn at 0.9 Å, BaBi at 1.7 Å", "Ti₅Si₃ ends, before relaxing and in one cell of its face, in Ti, TiSi at 0.6 Å, TiSi at 1.0 Å, TiSi at 1.4 Å"], "other_endings": ["in the same DFT with Ti₅Si₃ ending in Ti₂, TiSi at 0.6 Å, TiSi at 1.0 Å, TiSi at 1.4 Å, which ranks 0.08 J/m² behind: electron barrier 0.12 eV, hole barrier −0.08 eV, dipole +0.20 eV and work of separation 1.76 J/m² (its joined cell's furthest atom, of Bi, moved 1.61 Å; less sure, for charge in r²SCAN's own bands, a negative barrier and a rearranged joined cell)", "in the same DFT with Ti₅Si₃ ending in TiSi, TiSi at 0.4 Å, TiSi at 0.8 Å, Ti₂ at 1.4 Å, which ranks 0.19 J/m² behind: electron barrier 0.61 eV, hole barrier −0.58 eV, dipole −0.08 eV and work of separation 1.65 J/m² (its joined cell's furthest atom, of Zn, moved 2.36 Å; less sure, for charge in r²SCAN's own bands, a negative barrier and a rearranged joined cell)", "another pair of endings ties with the first, in this ranking or in the potential's alone, so its values could have come first"], "bonding": "shortest distance across 2.67 Å (Ti–Zn, the film's atom first); contacts within 1.17 times their covalent radii and 0.7 Å of both atoms' shortest: Ti–Zn 3.4 per nm² at 2.67–2.79 Å, Ti–Bi 8.5 per nm² at 2.84–3.11 Å, Si–Ba 6.8 per nm² at 3.23–3.61 Å, Ti–Ba 6.8 per nm² at 3.36–4.21 Å", "structure": {"cell_A": [[7.304, 0.0, 0.0], [3.652, 8.02, 0.0], [0.0, 0.0, 48.0]], "symbols": "Bi Ba Zn Ba Bi Bi Ba Zn Ba Bi Bi Ba Zn Ba Bi Bi Ba Zn Ba Bi Bi Ba Zn Ba Bi Bi Ba Zn Ba Bi Bi Ba Zn Ba Bi Ti Si Ti Ti Si Ti Si Ti Ti Si Ti Ti Si Ti Si Ti Ti Si Ti Ti Si Ti Si Ti Ti Si Ti Ti Si Ti Si Ti Ti Si Ti Ti Si Ti Si Ti Ti Si Ti Ti Si Ti Si Ti", "substrate_atoms": 35, "positions_from_the_learned_potential_A": [[5.77, 3.57, 7.3], [2.05, 3.3, 7.59], [6.79, 5.76, 8.31], [5.77, 0.45, 9.03], [2.15, 0.1, 9.16], [8.78, 5.23, 10.5], [5.04, 4.83, 10.8], [7.27, 7.41, 11.46], [1.51, 1.92, 12.21], [5.18, 1.63, 12.36], [5.78, 6.74, 13.79], [9.44, 6.45, 13.94], [3.65, 0.96, 14.67], [5.79, 3.49, 15.4], [2.12, 3.2, 15.54], [5.18, 0.29, 16.97], [5.16, 8.02, 17.12], [3.65, 2.53, 17.85], [8.82, 5.06, 18.58], [5.18, 4.77, 18.72], [2.12, 1.86, 20.16], [5.79, 1.57, 20.3], [3.65, 4.1, 21.03], [5.79, 6.63, 21.76], [9.43, 6.34, 21.9], [5.09, 3.48, 23.43], [8.72, 3.29, 23.6], [3.74, 5.73, 24.23], [5.35, 0.26, 24.72], [5.23, 8.0, 24.97], [9.42, 5.41, 26.68], [5.85, 5.27, 26.87], [4.03, 7.62, 27.69], [3.21, 1.75, 27.44], [6.76, 2.18, 27.46], [10.19, 6.77, 40.7], [7.88, 5.91, 40.28], [1.93, 3.77, 40.32], [7.43, 1.39, 39.77], [2.71, 1.42, 39.86], [5.61, 6.99, 39.75], [4.22, 4.88, 39.58], [4.77, 0.18, 38.9], [6.6, 4.1, 38.87], [3.47, 7.44, 38.29], [9.35, 5.3, 38.22], [3.91, 2.92, 37.96], [8.59, 2.89, 37.93], [2.04, 0.46, 37.55], [7.11, 6.37, 37.55], [6.6, 1.72, 36.89], [4.78, 5.63, 36.92], [4.25, 1.0, 36.31], [9.31, 6.86, 36.22], [7.48, 4.46, 35.9], [2.81, 4.45, 35.89], [2.02, 2.04, 35.56], [4.24, 7.92, 35.48], [4.77, 3.25, 34.86], [6.6, 7.21, 34.92], [7.13, 2.54, 34.3], [5.69, 0.39, 34.22], [3.89, 6.0, 33.85], [8.55, 6.0, 33.87], [2.07, 3.59, 33.54], [3.45, 1.43, 33.49], [1.1, 0.71, 32.88], [6.58, 4.83, 32.83], [4.25, 4.12, 32.17], [5.66, 1.99, 32.26], [7.39, 7.52, 31.86], [10.05, 7.56, 31.81], [9.29, 5.16, 31.5], [7.87, 3.0, 31.49], [4.73, 6.37, 30.77], [2.92, 2.25, 30.93], [7.11, 5.64, 30.18], [5.74, 3.46, 30.04], [7.58, 1.04, 30.0], [4.97, 0.97, 30.05], [9.41, 6.69, 29.32], [3.51, 4.46, 29.54], [8.43, 3.79, 29.06]], "relaxed_positions_A": [[5.77, 3.57, 7.3], [2.05, 3.3, 7.59], [6.79, 5.76, 8.31], [5.77, 0.45, 9.03], [2.15, 0.1, 9.16], [8.78, 5.23, 10.5], [5.04, 4.83, 10.8], [7.27, 7.41, 11.46], [1.51, 1.92, 12.21], [5.18, 1.63, 12.36], [5.78, 6.74, 13.79], [9.44, 6.45, 13.94], [3.65, 0.96, 14.67], [5.79, 3.49, 15.4], [2.12, 3.2, 15.54], [5.18, 0.29, 16.97], [5.16, 8.02, 17.12], [3.65, 2.53, 17.85], [8.82, 5.06, 18.58], [5.18, 4.77, 18.72], [2.12, 1.86, 20.16], [5.79, 1.57, 20.3], [3.65, 4.1, 21.03], [5.79, 6.63, 21.76], [9.43, 6.34, 21.9], [5.1, 3.48, 23.39], [8.73, 3.29, 23.6], [3.73, 5.74, 24.22], [5.31, 0.27, 24.69], [5.21, 8.02, 24.92], [9.3, 5.39, 26.6], [5.72, 5.27, 26.88], [3.94, 7.66, 27.57], [3.18, 1.65, 27.51], [6.72, 2.21, 27.45], [10.2, 6.75, 40.74], [7.89, 5.89, 40.31], [1.95, 3.75, 40.36], [7.45, 1.37, 39.8], [2.72, 1.4, 39.9], [5.63, 6.97, 39.78], [4.23, 4.86, 39.62], [4.79, 0.16, 38.93], [6.61, 4.09, 38.9], [3.49, 7.43, 38.33], [9.37, 5.28, 38.26], [3.93, 2.91, 37.99], [8.61, 2.88, 37.97], [2.05, 0.44, 37.59], [7.12, 6.35, 37.59], [6.62, 1.7, 36.93], [4.79, 5.62, 36.96], [4.27, 0.98, 36.35], [9.32, 6.85, 36.26], [7.49, 4.45, 35.94], [2.83, 4.44, 35.93], [2.04, 2.03, 35.59], [4.26, 7.9, 35.52], [4.78, 3.24, 34.9], [6.61, 7.19, 34.96], [7.14, 2.53, 34.32], [5.71, 0.37, 34.25], [3.9, 5.99, 33.87], [8.56, 5.98, 33.9], [2.09, 3.58, 33.57], [3.47, 1.4, 33.53], [1.11, 0.69, 32.91], [6.59, 4.79, 32.87], [4.26, 4.11, 32.17], [5.67, 1.95, 32.28], [7.44, 7.5, 31.9], [10.07, 7.56, 31.8], [9.3, 5.14, 31.51], [7.9, 2.97, 31.53], [4.75, 6.35, 30.83], [2.95, 2.21, 30.96], [7.11, 5.62, 30.2], [5.77, 3.43, 30.05], [7.63, 1.01, 30.0], [5.02, 0.91, 30.06], [9.47, 6.64, 29.3], [3.54, 4.42, 29.57], [8.42, 3.77, 29.1]], "largest_force_eV_per_A": 0.018}, "notes_on_the_results": {"warnings": ["The Fermi level has reached r²SCAN's own conduction band, whose carriers hold it back, so the barriers are less sure. The edges are read just behind the relaxed atoms.", "A negative barrier's size isn't reliable, since the edges were corrected after the charge had settled, and the k-mesh misses the band's extremum. It means that there is little or no barrier, and that the other is about the gap.", "The joined cell has rearranged, moving an atom of Bi in Ba₂ZnBi₂ by 1.5 Å, and another search could end elsewhere."]}, "run_times": ["structure search with the learned potential PET-MAD and D3 (83 atoms): 285 s on 16 vCPUs (AMD EPYC).", "r²SCAN+rVV10 potentials and edges of a bulk crystal in our DFT code (10 atoms): 13 s on 16 vCPUs (AMD EPYC).", "HSE06 band edges of a bulk crystal in our DFT code (10 atoms): 21 s on 16 vCPUs (AMD EPYC).", "r²SCAN+rVV10 relaxation of a slab in our DFT code, 7 runs (35 to 83 atoms): 35 to 313 s each on 16 vCPUs (AMD EPYC, Intel Xeon).", "r²SCAN+rVV10 single point of a slab in our DFT code, 7 runs (35 to 83 atoms): 40 to 217 s each on 16 vCPUs (AMD EPYC, Intel Xeon)."]}